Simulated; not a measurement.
{"formula": "BaGa4Sb2O12", "space_group": "I4/m", "property": "lattice thermal conductivity", "of": {"temperature_K": 600}, "method": {"name": "the phonons' Boltzmann equation with three-phonon, four-phonon and isotope scattering, and wave-like tunnelling between branches, on forces from r²SCAN", "program": "The DFT code, phono3py 4.13 and FourPhonon 1.3, with our own scripts for the force constants", "known_error": "In our test of r²SCAN near 300 K on 44 crystals that are bonded in three dimensions, it lay typically 13% above single crystals' measured values and 50% above polycrystals', and one in ten was off by a factor of 2."}, "notes": ["The crystal is taken as perfectly ordered, and any mixing of its elements on one kind of site, as in a solid solution, would usually lower the conductivity, and greatly if their masses differ widely.", "The conductivity is a mean over directions, for the perfect lattice as it is at 0 K, whether or not that survives to this temperature.", "The force constants were fitted to the forces in 38 randomly displaced supercells, with Born charges found by perturbation theory with r²SCAN.", "The strongest bonds set the cubic forces' share, which says little of a loosely held atom.", "The carriers' medians are weighted by the heat that each mode carries, and that of the free path needn't be the product of the other two. These medians follow whichever modes still carry the heat, so more scattering can raise them.", "Branches are counted from the lowest at each wavevector.", "The phonons' mesh has 90 wavevectors, and a listed mode's share of the heat is that of all its equivalent wavevectors together. The modes nearest Γ also stand for the longer waves that the mesh misses, so their shares, and those of the lowest frequencies, depend on the mesh.", "Tunnelling between branches is in the conductivity, and is left out of the shares of the heat and of the medians.", "Wavevectors q are in the reciprocal axes of the conventional cell.", "The values leave out spin–orbit coupling.", "The remaining notes are on the crystal's structure and ground state.", "The gap in r²SCAN is typically 20 to 30% too narrow, by our tests."], "values": {"conductivity_W_per_m_K": 3.0, "conductivity_by_axis_W_per_m_K": {"a": 2.6, "b": 2.6, "c": 3.9}, "isotopically_pure_conductivity_W_per_m_K": 3.0, "conductivity_in_100_nm_grains_W_per_m_K": 2.5, "conductivity_by_axis_within_one_100_nm_grain_W_per_m_K": {"a": 2.1, "b": 2.1, "c": 3.4}, "frequency_below_which_heat_is_carried_in_100_nm_grains_cm-1": {"50%": 74, "90%": 231}, "percent_of_heat_by_the_lowest_three_branches_in_100_nm_grains": 41, "lattice_thermal_diffusivity_mm2_per_s": 0.96, "isochoric_heat_capacity_MJ_per_m3_K": 3.15, "heat_carriers": {"median_free_path_nm": 18, "median_speed_km_per_s": 3.1, "median_lifetime_ps": 7.7, "percent_of_heat_capacity_that_carries_half_the_heat": 0.49}, "frequency_below_which_heat_is_carried_cm-1": {"50%": 59, "90%": 216}, "percent_of_heat_by_frequency_cm-1": {"0 to 50": 43, "50 to 100": 24, "100 to 150": 14, "150 to 200": 7, "200 to 250": 5, "250 to 300": 2, "over 300": 4}, "percent_of_heat_by_branch": {"1": 31, "2": 15, "3": 2, "4": 11, "5": 1, "6": 0, "7 to 114": 39}, "modes_that_carry_the_most_heat": [{"branch": 1, "at": "q = (1/3, 0, 0)", "equivalent_wavevectors": 4, "frequency_cm-1": 33, "speed_km_per_s": 4.3, "lifetime_ps": 14, "percent_of_heat": 9.7}, {"branch": 4, "at": "q = (1/3, 0, 0)", "equivalent_wavevectors": 4, "frequency_cm-1": 59, "speed_km_per_s": 5.3, "lifetime_ps": 9.0, "percent_of_heat": 9.6}, {"branch": 1, "at": "q = (1/3, 0, 1/5)", "equivalent_wavevectors": 8, "frequency_cm-1": 39, "speed_km_per_s": 3.4, "lifetime_ps": 10, "percent_of_heat": 6.9}, {"branch": 1, "at": "q = (1/3, 1/3, 0)", "equivalent_wavevectors": 4, "frequency_cm-1": 37, "speed_km_per_s": 3.8, "lifetime_ps": 11, "percent_of_heat": 4.5}, {"branch": 1, "at": "q = (1/3, 1/3, 1/5)", "equivalent_wavevectors": 8, "frequency_cm-1": 44, "speed_km_per_s": 3.2, "lifetime_ps": 8.3, "percent_of_heat": 4.4}, {"branch": 2, "at": "q = (1/3, 0, 0)", "equivalent_wavevectors": 4, "frequency_cm-1": 37, "speed_km_per_s": 2.7, "lifetime_ps": 13, "percent_of_heat": 3.8}, {"branch": 2, "at": "q = (0, 0, 1/5)", "equivalent_wavevectors": 2, "frequency_cm-1": 26, "speed_km_per_s": 3.3, "lifetime_ps": 32, "percent_of_heat": 3.7}, {"branch": 1, "at": "q = (0, 0, 1/5)", "equivalent_wavevectors": 2, "frequency_cm-1": 26, "speed_km_per_s": 3.3, "lifetime_ps": 32, "percent_of_heat": 3.7}], "heat_capacity_weighted_anharmonic_linewidth_percent_of_frequency": 3.6, "cubic_forces_at_classical_thermal_displacements_percent_of_harmonic": 18, "four_phonon_percent_of_heat_carrying_phonons_scattering": 10, "tunnelling_percent_of_conductivity": 25}, "structure": {"cell": {"a": 10.071, "c": 9.047}, "sites": [["Ba", "4e", 0, 0, 0.2174], ["Ga", "16i", 0.1496, 0.3361, 0.1656], ["Sb", "8h", 0.166, 0.6511, 0], ["O", "8h", 0.1516, 0.197, 0], ["O", "8h", 0.1592, 0.4576, 0], ["O", "16i", 0.0411, 0.6695, 0.168], ["O", "16i", 0.1533, 0.2012, 0.3351]], "relaxed_in": "r²SCAN", "starting_structure": "a guess, made by putting other elements into another crystal's structure, and relaxing or resizing it with learned potentials"}, "ground_state": {"method": "r²SCAN", "program": "dft", "energy_above_hull_meV_per_atom": 0, "magnetic_order": "none"}, "notes_on_the_results": {"notes": ["The conductivity would be 9% higher without four-phonon scattering, and unchanged in the relaxation-time approximation.", "Our own correction for the longest sound waves, which phono3py's mesh samples poorly, gives 15% of the conductivity.", "The grains' walls are taken to scatter every phonon. The conductivity in grains includes 0.75 W/(m K) of tunnelling, which was calculated again with the walls' scattering added to the modes' widths. The values by axis within one grain include tunnelling.", "Tunnelling isn't calculated again for the mean values without four-phonon scattering and with one isotope of each element, but is held at 0.75 W/(m K).", "By the fitted force constants, the lowest optical mode at Γ is 57 cm⁻¹, moving the atoms mostly along c, with 83% of its kinetic energy on Ba; and the lowest mode of the waves that double the cell, at q = (1/2, 1/2, 0), is 52 cm⁻¹, moving the atoms mostly along c, with 98% of its kinetic energy on Ba. A mode can be low because its atoms are heavy, so these shares needn't show which atom is held most loosely.", "A separate calculation of its harmonic spectrum, by frozen waves, found no imaginary mode at its own wavevectors."]}, "run_times": {"this_property": ["Drawing of randomly displaced supercells: 3 s on 4 vCPUs (Intel Xeon).", "r²SCAN single point, 42 runs: from 9 s (114 atoms, 2 k-points) to 86 s (190 atoms, 4 k-points) on 16 vCPUs, summing to 17 min.", "r²SCAN DFPT permittivity and Born charges with their ground state (38 atoms, 3×3×3 k-mesh, further k-points of its own for the field's response): 31 s on 16 vCPUs (AMD EPYC).", "phono3py and FourPhonon, phonon Boltzmann transport with three-phonon scattering and randomly sampled four-phonon processes, after a fit of force constants to given forces (38 atoms, 90 three-phonon q-points): 4.2 min on 16 vCPUs (AMD EPYC).", "Together these used 5.8 vCPU-hours."]}}